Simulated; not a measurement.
{"formula": "FrMgP", "space_group": "P4/nmm", "property": "orbital make-up of the electronic states", "method": {"name": "r²SCAN+rVV10, with Löwdin's projections of the states", "program": "our DFT code", "known_error": "In our tests on 61 crystals, our DFT code and VASP agreed within 0.05 eV on a centre and 1 point on a share nine times in ten, but another choice of orbitals often changes a share by 10 to 60% of itself, and typically moves a centre by 0.1 eV, or by 0.3 for an early metal's d and 0.7 for a metal's p."}, "notes": ["Our DFT code projects the states on free atoms' orbitals, made orthogonal by Löwdin's method, and our own script averages over energy, so counts and shares are approximate.", "A shell's centre is the mean energy of the middle 80% of its filled states, over all its element's atoms, and its marks are the means around their 10% and 90% points. Its count includes its share of the bonds, so a formally empty shell has one too.", "Energies are from the valence-band top, and states are counted down to −17 eV. A shell may have gaps between its marks, so its centre is a mean and needn't be a level. Weight in a distant band can pull a mark far out, and the centre too.", "The shares of the highest filled and the lowest empty state are means over any states that are degenerate with them. Those within 0.3 eV can differ, since a flatter band nearby can outweigh that state.", "The values leave out spin–orbit coupling.", "The remaining notes are on the crystal's structure and ground state.", "Nearly all the compounds of Fr from which the hull is built are copies of like elements' compounds, so a missing competing phase is likelier than usual.", "The gap in r²SCAN+rVV10 is typically 20 to 30% too narrow, by our tests."], "caution": "Some of these results are doubtful; see the notes after them.", "structure": {"origin_choice": 2, "cell": {"a": 4.496, "c": 8.902}, "sites": [["Fr", "2c", 0.25, 0.25, 0.351], ["Mg", "2a", 0.75, 0.25, 0], ["P", "2c", 0.25, 0.25, 0.846]], "relaxed_in": "r²SCAN+rVV10", "starting_structure": "a guess, made by putting other elements into another crystal's structure, with its cell estimated from like compounds, by learned potentials and a fit to DFT's volumes"}, "values": {"filled_shells": {"P 3p": {"electrons_per_atom": 4.9, "centre_eV": -1.23, "lower_mark_eV": -2.7, "upper_mark_eV": -0.2}}, "shares_within_0.3_eV_of_the_valence_band_top_percent": {"P 3p": 92, "the rest": 8}, "shares_within_0.3_eV_of_the_conduction_band_bottom_percent": {"P 3p": 2, "the rest": 98}, "shares_of_the_highest_filled_state_percent": {"P 3p": 95, "the rest": 5}, "shares_of_the_lowest_empty_state_percent": {"the rest": 100}}, "ground_state": {"method": "r²SCAN+rVV10", "program": "our DFT code", "energy_above_hull_meV_per_atom": 0, "magnetic_order": "none"}, "notes_on_the_results": {"notes": ["The rest of the states lies in shells that aren't named, such as most elements' outer s, or in no orbital, as between the atoms. At the conduction-band bottom it is so large that the named shells are a poor description. Most metals' empty p shells aren't projected on, so their neighbours' counts and shares take in part of that weight."]}, "run_times": {"this_property": ["Our DFT code, r²SCAN+rVV10 single point with density of states (6 atoms, 108 k-points, 1,183-point k-mesh for the density of states): 11 s on 16 vCPUs (Intel Xeon)."]}}